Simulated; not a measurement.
{"formula": "MgTa3S6", "space_group": "P6_322", "property": "Bader charges", "method": {"name": "r²SCAN, with Bader's analysis of the density", "program": "our DFT code", "known_error": "In our tests on over 100 crystals, our DFT code's and VASP's mean charges of an element differed by 0.01 e in the median, and by about 0.3 e at most, in perchlorates, where our DFT code's match a calculation with all the electrons."}, "notes": ["A Bader charge is not an oxidation state: in a salt it's usually smaller, and in an alloy it also counts how the atoms share the space.", "Our own script averages the atoms' charges, and gives any maximum of the density on a bond between two like atoms of a non-metal or metalloid to those atoms.", "Electrons between the atoms, as in an electride, count as an atom's unless the density has a maximum there.", "The values leave out spin–orbit coupling."], "values": {"mean_charges_e": {"Mg": 1.71, "Ta": 1.71, "S": -1.14}, "mean_basin_volumes_Å3": {"Mg": 5.6, "Ta": 13.1, "S": 23.7}}, "structure": {"cell": {"a": 5.788, "c": 12.924}, "sites": [["Mg", "2c", "1/3", "2/3", 0.25], ["Ta", "2a", 0, 0, 0], ["Ta", "4f", "1/3", "2/3", 0.5018], ["S", "12i", -0.0006, 0.3317, 0.1204]], "relaxed_in": "r²SCAN", "starting_structure": "a guess, made by putting other elements into another crystal's structure, and relaxing or resizing it with learned potentials"}, "ground_state": {"method": "r²SCAN", "program": "our DFT code", "energy_above_hull_meV_per_atom": 0, "magnetic_order": "none"}, "run_times": {"this_property": ["Our DFT code, r²SCAN single point with Bader charges (20 atoms, 324 k-points): 20 s on 16 vCPUs (AMD EPYC)."]}}